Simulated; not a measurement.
{"formula": "ZnTeO4", "space_group": "Pbcn", "property": "band gap", "method": {"name": "HSE06, without phonons or spin–orbit coupling, but for the values that name the coupling", "program": "dft", "known_error": "In our tests on 31 oxides and halides of Zn, Cd, Ga, In, Ge, Sn or Sb, HSE06's gap was nearly always narrower than the measured one, by 0.55 eV on average."}, "notes": ["The change that spin–orbit coupling makes to the gap is from HSE06 made self-consistent with it."], "structure": {"cell": {"a": 4.678, "b": 5.569, "c": 10.332}, "sites": [["Zn", "4a", 0, 0, 0], ["Te", "4c", 0, 0.3085, 0.25], ["O", "8d", 0.1856, 0.2836, 0.0908], ["O", "8d", 0.2424, 0.046, 0.3244]], "relaxed_in": "r²SCAN", "starting_structure": "a guess, made by putting other elements into another crystal's structure, and relaxing or resizing it with learned potentials"}, "values": {"band_gap_eV": 2.43, "gap_type": "direct", "valence_top_at": "Γ", "conduction_bottom_at": "Γ", "least_direct_gap_eV": 2.43, "band_gap_with_spin_orbit_eV": 2.44, "least_direct_gap_with_spin_orbit_eV": 2.44}, "ground_state": {"method": "r²SCAN", "program": "dft", "energy_above_hull_meV_per_atom": 0, "band_gap_eV": 1.27, "band_gap_with_spin_orbit_eV": 1.28, "magnetic_order": "none"}, "run_times": {"this_property": ["HSE06 single point, 2 runs (24 atoms): 12 s (18 k-points) and 35 s (64 k-points) on 16 vCPUs (AMD EPYC).", "HSE06+SOC single point (24 atoms, 18 k-points): 1.9 min on 16 vCPUs (AMD EPYC).", "Together these used 43 vCPU-minutes."]}}